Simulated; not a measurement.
{"material": "P-62m CaAgP(10-10) on Pnma SrZnO₂(101)", "family": "junctions of semiconductors and insulators", "design": {"substrate": "SrZnO2", "film": "CaAgP", "fit": 1}, "method": "One abrupt interface between two stoichiometric slabs in vacuum, at 0 K, with the film strained to the substrate. Indices are on the axes of each space group's standard setting. Each crystal was relaxed beforehand in r²SCAN+rVV10 in VASP. The learned potential PET-MAD ranked its faces and endings, and with D3 chose the arrangement, and but for magnetic metals and some other magnets set the film's thinning and inner displacements and each slab's far face, which DFT holds as they are. r²SCAN+rVV10 in our DFT code (PAW, 480 eV, dipole correction) relaxed up to 6 Å on each side of the interface, and the same atoms of each slab alone, for up to three pairs of endings. The values are those of the pair with the highest work of separation less the cost of its two cuts, which is the potential's less what the bare slabs gain in DFT. Band edges are those of the unstrained bulk crystals in HSE06, plus any spin–orbit shift from r²SCAN in VASP, lined up by the atoms' potentials in each slab's middle, and followed to the interface along any field there.", "check_against_measurements": {"summary": "The valence offsets were compared with published measurements on 103 pairs, whatever face was measured, and the conduction offsets on 40, many of them derived from measured gaps. They were 0.91 and 0.93 eV off (root mean square). Half of the valence offsets were within 0.38 eV, but 19 missed by over 1 eV, and the worst by 3.9 eV. Sorted afterwards, those with a face that is said to be made neutral by a partly filled plane, or with a warning of a field, did no better than predicting no change, and those with a gap of over 6 eV were about 1.2 eV off. The work and the dipole are unchecked. About a fifth of the library was added after this comparison: most of its magnets, ordered alloys and semimetals, every crystal of over 24 atoms, and those with Pr, Nd or a noble gas.", "properties": {"valence offset": {"bar": "missed, with a mean error in a change of 0.92 eV, against a bar of 0.35 and 1.76 for predicting no change", "least_change_taken_as_resolved": "0.95 eV"}, "conduction offset": {"bar": "missed, with a mean error in a change of 0.70 eV, against a bar of 0.35 and 1.42 for predicting no change", "least_change_taken_as_resolved": "0.95 eV"}}}, "warnings": ["Nothing tests how far the two crystals would react in time, or whether this interface could be grown. Other faces, endings or oxygen contents can give very different values."], "caution": "Some of these results are doubtful; see the notes after them.", "substrate": {"formula": "SrZnO2", "space_group": "Pnma", "lattice_lengths_A": [5.791, 3.333, 11.318], "face": "(101)", "cells_in_the_ending": 1, "outer_planes_before_relaxing": "Zn, SrO₂ at 0.6 Å, ZnO₂ at 1.2 Å, Sr at 1.9 Å", "on_the_relaxed_bare_face": "each element's outermost atom lies at a depth of 0.0 Å for Zn, 0.4 Å for O and 0.5 Å for Sr", "hse06_gap_eV": 3.86, "r2scan_rvv10_gap_without_spin_orbit_coupling_eV": 2.74, "spin_orbit_coupling_included": true, "bare_ionisation_energy_eV": 5.33, "bare_electron_affinity_eV": 1.48}, "film": {"formula": "CaAgP", "space_group": "P-62m", "lattice_lengths_A": [7.004, 7.004, 4.173], "face": "(10-10)", "cells_in_the_ending": 1, "outer_planes_before_relaxing": "Ca, P at 0.5 Å, Ag at 1.0 Å, CaAgP at 2.5 Å", "on_the_relaxed_bare_face": "each element's outermost atom lies at a depth of 0.0 Å for Ca, 0.5 Å for P and 1.2 Å for Ag", "note": "The lattice lengths are the unstrained crystal's, and the bare levels the strained film's.", "hse06_gap_eV": 0.14, "r2scan_rvv10_gap_without_spin_orbit_coupling_eV": 0.08, "spin_orbit_coupling_included": true, "bare_ionisation_energy_eV": 2.53, "bare_electron_affinity_eV": 2.39}, "fit": "3 cells of CaAgP(10-10) on 2 of SrZnO₂(101), with [1-210] along [010], in 84.7 Å² and 236 atoms; the film is strained by +1.6% and −4.8% in the plane and +1.3% along its normal", "values": {"valence_offset_eV": 2.78, "conduction_offset_eV": -0.93, "work_of_separation_J_per_m2": 1.28, "shortest_distance_across_A": 2.23, "interface_dipole_eV": -0.02, "alignment": "straddling (type I), with the lower conduction edge in CaAgP and the higher valence edge in CaAgP"}, "standard_errors": {}, "definitions": {"valence_offset_eV": "The film's valence edge less the substrate's.", "conduction_offset_eV": "The film's conduction edge less the substrate's.", "work_of_separation_J_per_m2": "The energy to part the interface into two relaxed slabs, with the film still strained.", "shortest_distance_across_A": "The shortest distance between an atom of the substrate and one of the film.", "interface_dipole_eV": "How far joining raises the film's levels against the substrate's, from where a common vacuum level puts them."}, "search": ["the learned potential PET-MAD, with D3's dispersion, relaxed 48 placings of 6 pairs of endings, and has a work of separation of 1.37 J/m² for this one", "SrZnO₂ ends, before relaxing and in one cell of its face, in Zn, SrO₂ at 0.6 Å, ZnO₂ at 1.2 Å, Sr at 1.9 Å", "CaAgP ends, before relaxing and in one cell of its face, in Ca, P at 0.5 Å, Ag at 1.0 Å, CaAgP at 2.5 Å"], "other_endings": ["in the same DFT with SrZnO₂ ending in Sr, ZnO₂ at 0.7 Å, SrO₂ at 1.3 Å, Zn at 1.9 Å, which ranks 0.09 J/m² behind: valence offset +3.33 eV, conduction offset −0.39 eV, dipole +0.77 eV and work of separation 1.22 J/m², with a bare ionisation energy of 5.09 eV for SrZnO₂ and Ca–O nearest across (its joined cell's furthest atom, of Ca, moved 1.30 Å; less sure, for a rearranged joined cell and the start of a reaction or of mixing)", "in the same DFT with CaAgP ending in CaAgP, Ag at 1.5 Å, P at 2.0 Å, Ca at 2.5 Å, which ranks 0.11 J/m² behind: valence offset +3.28 eV, conduction offset −0.44 eV, dipole +1.35 eV and work of separation 1.25 J/m², with a bare ionisation energy of 3.41 eV for CaAgP and Ca–O nearest across (its joined cell's furthest atom, of Ca, moved 1.48 Å; less sure, for a rearranged joined cell and the start of a reaction or of mixing)"], "bonding": "shortest distance across 2.23 Å (Ca–O, the film's atom first); contacts within 1.17 times their covalent radii and 0.7 Å of both atoms' shortest: Ca–O 5.9 per nm² at 2.23–2.45 Å, P–Zn 2.4 per nm² at 2.24–2.33 Å, Ag–Zn 1.2 per nm² at 2.77 Å, Ca–Zn 2.4 per nm² at 2.79–2.91 Å, P–Sr 1.2 per nm² at 3.05 Å, Ag–Sr 1.2 per nm² at 3.46 Å", "structure": {"cell_A": [[6.666, 0.0, 0.0], [0.0, 12.714, 0.0], [0.0, 0.0, 57.6]], "symbols": "Zn Sr O O O O Zn Sr Sr Zn O O O O Sr Zn Zn Sr O O O O Zn Sr Sr Zn O O O O Sr Zn Zn Sr O O O O Zn Sr Sr Zn O O O O Sr Zn Zn Sr O O O O Zn Sr Sr Zn O O O O Sr Zn Zn Sr O O O O Zn Sr Sr Zn O O O O Sr Zn Zn Sr O O O O Zn Sr Sr Zn O O O O Sr Zn Zn Sr O O O O Zn Sr Sr Zn O O O O Sr Zn Zn Sr O O O O Zn Sr Sr Zn O O O O Sr Zn Ca P Ag Ca Ag P Ag P Ca Ca P Ag Ca Ag P Ag P Ca Ca P Ag Ca Ag P Ag P Ca Ca P Ag Ca Ag P Ag P Ca Ca P Ag Ca Ag P Ag P Ca Ca P Ag Ca Ag P Ag P Ca Ca P Ag Ca Ag P Ag P Ca Ca P Ag Ca Ag P Ag P Ca Ca P Ag Ca Ag P Ag P Ca Ca P Ag Ca Ag P Ag P Ca Ca P Ag Ca Ag P Ag P Ca Ca P Ag Ca Ag P Ag P Ca", "substrate_atoms": 128, "positions_from_the_learned_potential_A": [[2.5, 7.34, 6.51], [2.5, 0.73, 7.05], [2.5, 5.58, 7.08], [0.83, 8.26, 6.9], [0.83, 11.75, 7.42], [0.83, 2.61, 7.39], [2.5, 3.74, 7.49], [2.5, 9.91, 8.04], [0.83, 6.05, 8.86], [0.83, 12.22, 9.37], [2.5, 0.56, 9.57], [2.5, 4.25, 9.55], [2.5, 7.74, 9.9], [0.83, 10.41, 10.03], [0.83, 2.43, 10.13], [0.83, 8.5, 10.62], [2.5, 4.74, 11.42], [2.5, 10.81, 11.94], [2.5, 2.81, 12.03], [0.83, 5.5, 12.17], [0.83, 8.9, 12.54], [0.83, 12.67, 12.58], [2.5, 1.01, 12.76], [2.5, 7.11, 13.3], [0.83, 3.44, 13.92], [0.83, 9.54, 14.46], [2.5, 10.59, 14.64], [2.5, 1.65, 14.68], [2.5, 5.05, 15.06], [0.83, 7.74, 15.2], [0.83, 12.45, 15.28], [0.83, 5.81, 15.81], [2.5, 2.11, 16.57], [2.5, 8.18, 17.1], [2.5, 0.17, 17.18], [0.83, 2.86, 17.32], [0.83, 6.27, 17.7], [0.83, 10.03, 17.74], [2.5, 11.09, 17.92], [2.5, 4.47, 18.46], [0.83, 0.81, 19.08], [0.83, 6.9, 19.62], [2.5, 7.95, 19.8], [2.5, 11.72, 19.84], [2.5, 2.41, 20.21], [0.83, 5.1, 20.35], [0.83, 9.81, 20.44], [0.83, 3.17, 21.0], [2.49, 12.22, 21.71], [2.53, 5.41, 22.36], [2.5, 10.24, 22.25], [0.82, 0.26, 22.45], [0.78, 3.66, 22.98], [0.84, 7.35, 22.92], [2.53, 8.43, 22.94], [2.5, 1.9, 23.62], [0.88, 10.81, 24.13], [0.73, 4.23, 25.08], [2.46, 5.24, 25.09], [2.6, 9.03, 24.82], [2.45, 12.47, 25.04], [0.65, 2.33, 25.68], [1.02, 7.41, 25.49], [0.96, 0.42, 26.08], [5.83, 7.34, 6.51], [5.83, 0.73, 7.05], [5.83, 5.58, 7.08], [4.17, 8.26, 6.9], [4.17, 11.75, 7.42], [4.17, 2.61, 7.39], [5.83, 3.74, 7.49], [5.83, 9.91, 8.04], [4.17, 6.05, 8.86], [4.17, 12.22, 9.37], [5.83, 0.56, 9.57], [5.83, 4.25, 9.55], [5.83, 7.74, 9.9], [4.16, 10.41, 10.03], [4.17, 2.43, 10.13], [4.17, 8.5, 10.62], [5.83, 4.74, 11.42], [5.83, 10.81, 11.94], [5.83, 2.81, 12.03], [4.17, 5.5, 12.17], [4.17, 8.9, 12.54], [4.17, 12.67, 12.58], [5.83, 1.01, 12.76], [5.83, 7.11, 13.3], [4.17, 3.44, 13.92], [4.17, 9.54, 14.46], [5.83, 10.59, 14.64], [5.83, 1.65, 14.68], [5.83, 5.05, 15.06], [4.17, 7.74, 15.2], [4.17, 12.45, 15.28], [4.17, 5.81, 15.81], [5.83, 2.11, 16.57], [5.83, 8.18, 17.1], [5.83, 0.17, 17.18], [4.17, 2.86, 17.32], [4.17, 6.27, 17.7], [4.17, 10.03, 17.74], [5.83, 11.09, 17.92], [5.83, 4.47, 18.46], [4.17, 0.81, 19.08], [4.17, 6.9, 19.62], [5.83, 7.95, 19.8], [5.83, 11.72, 19.84], [5.83, 2.41, 20.21], [4.17, 5.1, 20.35], [4.17, 9.81, 20.44], [4.17, 3.15, 20.96], [5.84, 12.22, 21.7], [5.82, 5.47, 22.21], [5.84, 10.23, 22.34], [4.18, 0.21, 22.46], [4.17, 3.59, 22.82], [4.23, 7.37, 22.82], [5.88, 8.44, 23.06], [5.77, 1.91, 23.62], [4.15, 10.84, 24.12], [3.5, 3.95, 26.04], [6.06, 5.53, 25.7], [5.89, 9.06, 25.14], [5.91, 12.2, 25.67], [4.22, 2.21, 25.53], [4.19, 7.23, 25.3], [3.9, 0.39, 26.16], [2.22, 10.31, 51.09], [0.5, 12.43, 50.64], [4.76, 12.44, 49.96], [6.56, 10.31, 48.65], [2.11, 12.43, 48.57], [3.72, 10.31, 48.62], [4.59, 12.44, 47.03], [0.43, 12.43, 46.53], [2.37, 10.31, 46.07], [5.7, 10.31, 45.0], [3.75, 12.43, 44.51], [1.24, 12.43, 44.0], [3.2, 10.3, 42.46], [5.42, 12.43, 42.46], [0.39, 10.31, 42.46], [1.25, 12.43, 40.92], [3.76, 12.43, 40.41], [5.7, 10.31, 39.92], [2.37, 10.31, 38.86], [0.42, 12.43, 38.37], [4.58, 12.43, 37.86], [6.53, 10.3, 36.32], [2.09, 12.43, 36.32], [3.72, 10.31, 36.32], [4.58, 12.43, 34.78], [0.42, 12.43, 34.27], [2.37, 10.31, 33.78], [5.7, 10.32, 32.7], [3.76, 12.42, 32.24], [1.27, 12.4, 31.7], [3.24, 10.29, 30.09], [5.46, 12.44, 30.15], [0.35, 10.31, 30.08], [1.27, 12.49, 28.72], [3.71, 12.4, 28.28], [5.59, 10.35, 27.19], [2.22, 1.84, 51.09], [0.5, 3.96, 50.64], [4.76, 3.96, 49.96], [6.56, 1.84, 48.65], [2.11, 3.96, 48.57], [3.72, 1.84, 48.62], [4.59, 3.96, 47.03], [0.43, 3.96, 46.53], [2.37, 1.84, 46.07], [5.7, 1.84, 45.0], [3.75, 3.95, 44.51], [1.24, 3.96, 44.0], [3.2, 1.83, 42.46], [5.42, 3.95, 42.46], [0.39, 1.83, 42.46], [1.25, 3.95, 40.92], [3.76, 3.95, 40.41], [5.7, 1.84, 39.92], [2.37, 1.84, 38.86], [0.42, 3.95, 38.37], [4.58, 3.96, 37.86], [6.53, 1.83, 36.32], [2.09, 3.95, 36.32], [3.72, 1.83, 36.32], [4.58, 3.95, 34.78], [0.42, 3.95, 34.27], [2.37, 1.84, 33.78], [5.7, 1.81, 32.73], [3.76, 3.95, 32.28], [1.26, 3.95, 31.81], [3.24, 1.81, 30.15], [5.45, 3.92, 30.32], [0.36, 1.84, 30.16], [1.35, 3.94, 28.94], [3.73, 4.0, 28.36], [5.7, 2.17, 27.33], [2.22, 6.08, 51.09], [0.5, 8.19, 50.64], [4.76, 8.2, 49.96], [6.56, 6.08, 48.65], [2.11, 8.2, 48.57], [3.72, 6.08, 48.62], [4.59, 8.2, 47.03], [0.43, 8.19, 46.53], [2.37, 6.08, 46.07], [5.7, 6.08, 45.0], [3.75, 8.19, 44.51], [1.24, 8.19, 44.0], [3.2, 6.06, 42.46], [5.42, 8.19, 42.46], [0.39, 6.07, 42.46], [1.25, 8.19, 40.92], [3.76, 8.19, 40.41], [5.7, 6.08, 39.92], [2.37, 6.08, 38.86], [0.42, 8.19, 38.37], [4.58, 8.19, 37.86], [6.53, 6.06, 36.32], [2.09, 8.19, 36.32], [3.72, 6.07, 36.32], [4.58, 8.19, 34.78], [0.42, 8.19, 34.27], [2.37, 6.08, 33.78], [5.69, 6.08, 32.77], [3.76, 8.2, 32.27], [1.25, 8.23, 31.76], [3.21, 6.12, 30.2], [5.46, 8.2, 30.19], [0.41, 6.08, 30.3], [1.39, 8.22, 28.82], [3.83, 8.14, 28.19], [5.67, 5.89, 27.86]], "relaxed_positions_A": [[2.5, 7.34, 6.51], [2.5, 0.73, 7.05], [2.5, 5.58, 7.08], [0.83, 8.26, 6.9], [0.83, 11.75, 7.42], [0.83, 2.61, 7.39], [2.5, 3.74, 7.49], [2.5, 9.91, 8.04], [0.83, 6.05, 8.86], [0.83, 12.22, 9.37], [2.5, 0.56, 9.57], [2.5, 4.25, 9.55], [2.5, 7.74, 9.9], [0.83, 10.41, 10.03], [0.83, 2.43, 10.13], [0.83, 8.5, 10.62], [2.5, 4.74, 11.42], [2.5, 10.81, 11.94], [2.5, 2.81, 12.03], [0.83, 5.5, 12.17], [0.83, 8.9, 12.54], [0.83, 12.67, 12.58], [2.5, 1.01, 12.76], [2.5, 7.11, 13.3], [0.83, 3.44, 13.92], [0.83, 9.54, 14.46], [2.5, 10.59, 14.64], [2.5, 1.65, 14.68], [2.5, 5.05, 15.06], [0.83, 7.74, 15.2], [0.83, 12.45, 15.28], [0.83, 5.81, 15.81], [2.5, 2.11, 16.57], [2.5, 8.18, 17.1], [2.5, 0.17, 17.18], [0.83, 2.86, 17.32], [0.83, 6.27, 17.7], [0.83, 10.03, 17.74], [2.5, 11.09, 17.92], [2.5, 4.47, 18.46], [0.83, 0.81, 19.08], [0.83, 6.9, 19.62], [2.5, 7.95, 19.8], [2.5, 11.72, 19.84], [2.5, 2.41, 20.21], [0.83, 5.1, 20.35], [0.83, 9.81, 20.44], [0.83, 3.17, 21.0], [2.49, 12.22, 21.71], [2.53, 5.42, 22.36], [2.5, 10.24, 22.25], [0.82, 0.25, 22.44], [0.78, 3.66, 22.97], [0.84, 7.34, 22.93], [2.53, 8.43, 22.95], [2.51, 1.9, 23.6], [0.88, 10.81, 24.15], [0.75, 4.24, 25.08], [2.47, 5.25, 25.06], [2.6, 9.03, 24.82], [2.46, 12.47, 25.02], [0.65, 2.34, 25.68], [1.03, 7.41, 25.51], [0.99, 0.44, 26.06], [5.83, 7.34, 6.51], [5.83, 0.73, 7.05], [5.83, 5.58, 7.08], [4.17, 8.26, 6.9], [4.17, 11.75, 7.42], [4.17, 2.61, 7.39], [5.83, 3.74, 7.49], [5.83, 9.91, 8.04], [4.17, 6.05, 8.86], [4.17, 12.22, 9.37], [5.83, 0.56, 9.57], [5.83, 4.25, 9.55], [5.83, 7.74, 9.9], [4.16, 10.41, 10.03], [4.17, 2.43, 10.13], [4.17, 8.5, 10.62], [5.83, 4.74, 11.42], [5.83, 10.81, 11.94], [5.83, 2.81, 12.03], [4.17, 5.5, 12.17], [4.17, 8.9, 12.54], [4.17, 12.67, 12.58], [5.83, 1.01, 12.76], [5.83, 7.11, 13.3], [4.17, 3.44, 13.92], [4.17, 9.54, 14.46], [5.83, 10.59, 14.64], [5.83, 1.65, 14.68], [5.83, 5.05, 15.06], [4.17, 7.74, 15.2], [4.17, 12.45, 15.28], [4.17, 5.81, 15.81], [5.83, 2.11, 16.57], [5.83, 8.18, 17.1], [5.83, 0.17, 17.18], [4.17, 2.86, 17.32], [4.17, 6.27, 17.7], [4.17, 10.03, 17.74], [5.83, 11.09, 17.92], [5.83, 4.47, 18.46], [4.17, 0.81, 19.08], [4.17, 6.9, 19.62], [5.83, 7.95, 19.8], [5.83, 11.72, 19.84], [5.83, 2.41, 20.21], [4.17, 5.1, 20.35], [4.17, 9.81, 20.44], [4.17, 3.16, 20.96], [5.84, 12.21, 21.71], [5.82, 5.47, 22.21], [5.85, 10.23, 22.34], [4.18, 0.2, 22.47], [4.18, 3.59, 22.82], [4.23, 7.37, 22.81], [5.89, 8.44, 23.08], [5.78, 1.9, 23.61], [4.15, 10.84, 24.12], [3.52, 3.95, 26.03], [6.07, 5.53, 25.7], [5.89, 9.07, 25.14], [5.94, 12.21, 25.69], [4.22, 2.21, 25.51], [4.19, 7.21, 25.29], [3.91, 0.4, 26.15], [2.23, 10.31, 51.12], [0.5, 12.43, 50.68], [4.77, 12.44, 50.0], [6.57, 10.31, 48.68], [2.11, 12.43, 48.61], [3.72, 10.31, 48.65], [4.6, 12.44, 47.07], [0.44, 12.43, 46.56], [2.38, 10.32, 46.1], [5.71, 10.31, 45.04], [3.76, 12.43, 44.55], [1.25, 12.43, 44.04], [3.21, 10.3, 42.5], [5.42, 12.43, 42.5], [0.39, 10.31, 42.5], [1.25, 12.43, 40.96], [3.76, 12.43, 40.45], [5.71, 10.32, 39.96], [2.38, 10.31, 38.9], [0.43, 12.43, 38.41], [4.58, 12.43, 37.9], [6.54, 10.3, 36.36], [2.09, 12.43, 36.36], [3.73, 10.31, 36.35], [4.59, 12.43, 34.82], [0.43, 12.43, 34.31], [2.38, 10.32, 33.82], [5.7, 10.32, 32.71], [3.75, 12.42, 32.24], [1.24, 12.41, 31.74], [3.22, 10.29, 30.1], [5.44, 12.44, 30.16], [0.33, 10.33, 30.08], [1.25, 12.47, 28.74], [3.69, 12.4, 28.27], [5.56, 10.35, 27.2], [2.23, 1.84, 51.12], [0.5, 3.96, 50.68], [4.77, 3.96, 50.0], [6.57, 1.84, 48.68], [2.11, 3.96, 48.61], [3.72, 1.84, 48.65], [4.6, 3.96, 47.07], [0.44, 3.96, 46.56], [2.38, 1.84, 46.1], [5.71, 1.84, 45.04], [3.76, 3.96, 44.55], [1.25, 3.96, 44.04], [3.21, 1.83, 42.5], [5.42, 3.95, 42.5], [0.39, 1.84, 42.5], [1.25, 3.95, 40.96], [3.76, 3.95, 40.45], [5.71, 1.84, 39.96], [2.38, 1.84, 38.9], [0.43, 3.96, 38.41], [4.58, 3.96, 37.9], [6.54, 1.83, 36.36], [2.09, 3.95, 36.36], [3.73, 1.84, 36.35], [4.59, 3.95, 34.82], [0.43, 3.95, 34.31], [2.38, 1.84, 33.82], [5.7, 1.81, 32.74], [3.75, 3.95, 32.28], [1.24, 3.97, 31.84], [3.2, 1.81, 30.16], [5.44, 3.91, 30.31], [0.33, 1.82, 30.15], [1.33, 3.95, 28.97], [3.72, 4.0, 28.35], [5.69, 2.18, 27.33], [2.23, 6.08, 51.12], [0.5, 8.19, 50.68], [4.77, 8.2, 50.0], [6.57, 6.08, 48.68], [2.11, 8.2, 48.61], [3.72, 6.08, 48.65], [4.6, 8.2, 47.07], [0.44, 8.19, 46.56], [2.38, 6.08, 46.1], [5.71, 6.08, 45.04], [3.76, 8.19, 44.55], [1.25, 8.19, 44.04], [3.21, 6.06, 42.5], [5.42, 8.19, 42.5], [0.39, 6.07, 42.5], [1.25, 8.19, 40.96], [3.76, 8.19, 40.45], [5.71, 6.08, 39.96], [2.38, 6.08, 38.9], [0.43, 8.19, 38.41], [4.58, 8.19, 37.9], [6.54, 6.06, 36.36], [2.09, 8.19, 36.36], [3.73, 6.07, 36.35], [4.59, 8.19, 34.82], [0.43, 8.19, 34.31], [2.38, 6.08, 33.82], [5.68, 6.09, 32.78], [3.75, 8.21, 32.27], [1.24, 8.21, 31.79], [3.21, 6.12, 30.22], [5.46, 8.21, 30.19], [0.39, 6.08, 30.3], [1.39, 8.21, 28.86], [3.83, 8.13, 28.18], [5.65, 5.9, 27.87]], "largest_force_eV_per_A": 0.024}, "notes_on_the_results": {"warnings": ["The joined cell has rearranged, moving an atom of Zn in SrZnO₂ by 1.4 Å, and another search could end elsewhere.", "The crystals have begun to react or mix, and the values include that. These atoms have lost at least half of their shortest bonds to their own crystal, and are bonded to the other: 1 Zn of SrZnO₂ (from O to P) and 1 O of SrZnO₂ (from Zn to Ca)."]}, "run_times": ["structure search with the learned potential PET-MAD and D3 (236 atoms): 589 s on 16 vCPUs (AMD EPYC).", "r²SCAN+rVV10 potentials and edges of a bulk crystal in our DFT code, 2 runs (9 to 16 atoms): 7 to 10 s each on 16 vCPUs (AMD EPYC, Intel Xeon).", "HSE06 band edges of a bulk crystal in our DFT code, 2 runs (9 to 16 atoms): 8 to 9 s each on 16 vCPUs (AMD EPYC).", "r²SCAN+rVV10 relaxation of a slab in our DFT code, 7 runs (108 to 236 atoms): 127 to 1,694 s each on 16 vCPUs (AMD EPYC, Intel Xeon).", "r²SCAN+rVV10 single point of a slab in our DFT code, 7 runs (108 to 236 atoms): 67 to 1,524 s each on 16 vCPUs (AMD EPYC, Intel Xeon)."]}